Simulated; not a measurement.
{"material": "P-4m2 AlInAs₂(112) [zincblende (110)] on Fm-3m K₂SiF₆(110)", "family": "junctions of semiconductors and insulators", "design": {"substrate": "K2SiF6", "film": "AlInAs2", "fit": 1}, "method": "One abrupt interface between two stoichiometric slabs in vacuum, at 0 K, with the film strained to the substrate. Indices are on the axes of each space group's standard setting. Each crystal was relaxed beforehand in r²SCAN+rVV10 in VASP. The learned potential PET-MAD ranked its faces and endings, and with D3 chose the arrangement, and but for magnetic metals and some other magnets set the film's thinning and inner displacements and each slab's far face, which DFT holds as they are. r²SCAN+rVV10 in our DFT code (PAW, 480 eV, dipole correction) relaxed up to 6 Å on each side of the interface, and the same atoms of each slab alone, for up to three pairs of endings. The values are those of the pair with the highest work of separation less the cost of its two cuts, which is the potential's less what the bare slabs gain in DFT. Band edges are those of the unstrained bulk crystals in HSE06, plus any spin–orbit shift from r²SCAN in VASP, lined up by the atoms' potentials in each slab's middle, and followed to the interface along any field there.", "check_against_measurements": {"summary": "The valence offsets were compared with published measurements on 103 pairs, whatever face was measured, and the conduction offsets on 40, many of them derived from measured gaps. They were 0.91 and 0.93 eV off (root mean square). Half of the valence offsets were within 0.38 eV, but 19 missed by over 1 eV, and the worst by 3.9 eV. Sorted afterwards, those with a face that is said to be made neutral by a partly filled plane, or with a warning of a field, did no better than predicting no change, and those with a gap of over 6 eV were about 1.2 eV off. The work and the dipole are unchecked. About a fifth of the library was added after this comparison: most of its magnets, ordered alloys and semimetals, every crystal of over 24 atoms, and those with Pr, Nd or a noble gas.", "properties": {"valence offset": {"bar": "missed, with a mean error in a change of 0.92 eV, against a bar of 0.35 and 1.76 for predicting no change", "least_change_taken_as_resolved": "0.95 eV"}, "conduction offset": {"bar": "missed, with a mean error in a change of 0.70 eV, against a bar of 0.35 and 1.42 for predicting no change", "least_change_taken_as_resolved": "0.95 eV"}}}, "known_limit": "Our DFT code often warns that a k-mesh, which is shifted off Γ, lacks the crystal's symmetry. For 107 bulk crystals with that warning, the HSE06 gaps were within 0.1 eV of VASP's. Its effect on the slabs is untested.", "warnings": ["AlInAs₂ is a small ordered cell, which stands for a crystal whose mixed atoms are usually disordered. Its gap and band edges may differ from a random one's by a few tenths of an eV.", "Nothing tests how far the two crystals would react in time, or whether this interface could be grown. Other faces, endings or oxygen contents can give very different values."], "substrate": {"formula": "K2SiF6", "space_group": "Fm-3m", "lattice_lengths_A": [7.905, 7.905, 7.905], "face": "(110)", "cells_in_the_ending": 1, "outer_planes_before_relaxing": "F₂, K₂SiF₂ at 1.2 Å, F₂ at 2.4 Å, F₂ at 2.8 Å", "on_the_relaxed_bare_face": "each element's outermost atom lies at a depth of 0.0 Å for F, 1.1 Å for Si and 1.2 Å for K", "hse06_gap_eV": 10.2, "r2scan_rvv10_gap_without_spin_orbit_coupling_eV": 8.76, "spin_orbit_coupling_included": false, "bare_ionisation_energy_eV": 10.39, "bare_electron_affinity_eV": 0.18}, "film": {"formula": "AlInAs2", "space_group": "P-4m2", "lattice_lengths_A": [4.14, 4.14, 5.898], "face": "(112)", "cells_in_the_ending": 1, "outer_planes_before_relaxing": "AlInAs₂, AlInAs₂ at 2.2 Å", "on_the_relaxed_bare_face": "each element's outermost atom lies at a depth of 0.0 Å for As, 0.8 Å for In and 0.9 Å for Al", "note": "The lattice lengths are the unstrained crystal's, and the bare levels the strained film's.", "hse06_gap_eV": 1.4, "r2scan_rvv10_gap_without_spin_orbit_coupling_eV": 1.22, "spin_orbit_coupling_included": true, "bare_ionisation_energy_eV": 5.18, "bare_electron_affinity_eV": 3.79}, "fit": "1 cell of AlInAs₂(112) on 1 of K₂SiF₆(110), with [1-10] along [1-10], in 44.2 Å² and 107 atoms; the film is strained by −4.5% and −4.9% in the plane and +3.8% along its normal", "values": {"valence_offset_eV": 6.93, "conduction_offset_eV": -1.88, "work_of_separation_J_per_m2": 0.34, "shortest_distance_across_A": 1.9, "interface_dipole_eV": 1.72, "alignment": "straddling (type I), with the lower conduction edge in AlInAs₂ and the higher valence edge in AlInAs₂"}, "standard_errors": {}, "definitions": {"valence_offset_eV": "The film's valence edge less the substrate's.", "conduction_offset_eV": "The film's conduction edge less the substrate's.", "work_of_separation_J_per_m2": "The energy to part the interface into two relaxed slabs, with the film still strained.", "shortest_distance_across_A": "The shortest distance between an atom of the substrate and one of the film.", "interface_dipole_eV": "How far joining raises the film's levels against the substrate's, from where a common vacuum level puts them."}, "search": ["the learned potential PET-MAD, with D3's dispersion, relaxed 32 placings, and has a work of separation of 0.48 J/m² for this one", "K₂SiF₆ ends, before relaxing and in one cell of its face, in F₂, K₂SiF₂ at 1.2 Å, F₂ at 2.4 Å, F₂ at 2.8 Å", "AlInAs₂ ends, before relaxing and in one cell of its face, in AlInAs₂, AlInAs₂ at 2.2 Å", "AlInAs₂'s indices are on its ordered cell's axes, and its (112) is the (110) face of its parent zincblende"], "other_endings": [], "bonding": "shortest distance across 1.90 Å (Al–F, the film's atom first); contacts within 1.17 times their covalent radii and 0.7 Å of both atoms' shortest: Al–F 2.3 per nm² at 1.90 Å, As–K 4.5 per nm² at 3.24–3.27 Å", "structure": {"cell_A": [[5.589, 0.0, 0.0], [0.0, 7.905, 0.0], [0.0, 0.0, 57.6]], "symbols": "F F K K Si F F F F F F K K Si F F F F F F K K Si F F F F F F K K Si F F F F F F K K Si F F F F F F K K Si F F F F F F K K Si F F F F As In Al As As In Al As As In Al As As In Al As As In Al As As In Al As As In Al As As In Al As As In Al As As In Al As As In Al As", "substrate_atoms": 63, "positions_from_the_learned_potential_A": [[4.36, 0.01, 7.09], [1.22, 0.01, 7.09], [2.79, 1.87, 8.3], [2.79, 6.04, 8.29], [5.59, 0.0, 8.23], [5.59, 6.21, 8.28], [5.58, 1.7, 8.28], [1.19, 0.0, 9.47], [4.4, 0.0, 9.47], [1.6, 3.95, 9.82], [3.98, 3.95, 9.82], [5.59, 5.96, 11.07], [5.59, 1.95, 11.07], [2.79, 3.95, 11.04], [2.79, 2.26, 11.03], [2.79, 5.65, 11.04], [3.99, 3.95, 12.23], [1.59, 3.95, 12.23], [4.39, 0.0, 12.71], [1.2, 0.0, 12.71], [2.79, 1.98, 13.91], [2.79, 5.93, 13.91], [0.0, 0.0, 13.91], [5.59, 6.21, 13.91], [5.59, 1.7, 13.91], [1.2, 0.0, 15.11], [4.39, 0.0, 15.11], [1.59, 3.95, 15.5], [4.0, 3.95, 15.5], [0.0, 5.93, 16.7], [5.59, 1.98, 16.7], [2.79, 3.95, 16.7], [2.79, 2.25, 16.7], [2.79, 5.65, 16.7], [4.0, 3.95, 17.91], [1.59, 3.95, 17.91], [4.39, 0.0, 18.3], [1.2, 0.0, 18.3], [2.79, 1.98, 19.5], [2.79, 5.93, 19.5], [0.0, 0.0, 19.5], [0.0, 6.21, 19.5], [0.0, 1.7, 19.5], [1.2, 0.0, 20.7], [4.39, 0.0, 20.7], [1.61, 3.95, 21.21], [4.01, 3.94, 21.23], [0.02, 5.88, 22.25], [0.01, 1.97, 22.28], [2.8, 3.95, 22.41], [2.79, 2.26, 22.44], [2.8, 5.64, 22.43], [3.99, 3.95, 23.64], [1.59, 3.96, 23.62], [4.87, 7.82, 23.75], [1.51, 7.84, 24.71], [2.75, 2.11, 25.21], [2.8, 5.72, 25.37], [5.53, 7.88, 25.29], [5.57, 6.22, 25.43], [0.01, 1.66, 25.25], [0.59, 0.08, 27.03], [4.02, 0.03, 25.96], [3.88, 2.49, 50.51], [5.09, 0.4, 49.66], [4.98, 4.42, 49.65], [3.66, 6.29, 50.28], [1.18, 4.45, 48.03], [2.75, 2.42, 48.11], [2.67, 6.34, 48.03], [1.23, 0.36, 47.78], [3.98, 6.41, 45.93], [5.5, 4.35, 45.77], [5.43, 0.43, 45.77], [3.95, 2.32, 45.74], [1.2, 0.48, 43.76], [2.72, 6.34, 43.65], [2.67, 2.38, 43.65], [1.21, 4.28, 43.55], [4.0, 2.45, 41.6], [5.51, 0.39, 41.5], [5.46, 4.34, 41.5], [4.0, 6.24, 41.4], [1.2, 4.41, 39.44], [2.72, 2.35, 39.34], [2.67, 6.3, 39.34], [1.21, 0.3, 39.24], [4.0, 6.37, 37.29], [5.51, 4.32, 37.18], [5.46, 0.36, 37.19], [4.0, 2.26, 37.08], [1.2, 0.43, 35.13], [2.72, 6.28, 35.03], [2.67, 2.32, 35.03], [1.21, 4.22, 34.93], [3.95, 2.38, 32.96], [5.54, 0.37, 32.84], [5.42, 4.28, 32.92], [4.01, 6.22, 32.79], [1.29, 4.33, 30.98], [2.76, 2.23, 30.6], [2.66, 6.3, 30.73], [1.15, 0.24, 30.55], [3.66, 6.3, 28.54], [5.15, 4.34, 29.12], [5.22, 0.24, 28.59], [3.95, 2.27, 28.27]], "relaxed_positions_A": [[4.36, 0.01, 7.09], [1.22, 0.01, 7.09], [2.79, 1.87, 8.3], [2.79, 6.04, 8.29], [5.59, 0.0, 8.23], [5.59, 6.21, 8.28], [5.58, 1.7, 8.28], [1.19, 0.0, 9.47], [4.4, 0.0, 9.47], [1.6, 3.95, 9.82], [3.98, 3.95, 9.82], [5.59, 5.96, 11.07], [5.59, 1.95, 11.07], [2.79, 3.95, 11.04], [2.79, 2.26, 11.03], [2.79, 5.65, 11.04], [3.99, 3.95, 12.23], [1.59, 3.95, 12.23], [4.39, 0.0, 12.71], [1.2, 0.0, 12.71], [2.79, 1.98, 13.91], [2.79, 5.93, 13.91], [0.0, 0.0, 13.91], [5.59, 6.21, 13.91], [5.59, 1.7, 13.91], [1.2, 0.0, 15.11], [4.39, 0.0, 15.11], [1.59, 3.95, 15.5], [4.0, 3.95, 15.5], [0.0, 5.93, 16.7], [5.59, 1.98, 16.7], [2.79, 3.95, 16.7], [2.79, 2.25, 16.7], [2.79, 5.65, 16.7], [4.0, 3.95, 17.91], [1.59, 3.95, 17.91], [4.39, 0.0, 18.3], [1.2, 0.0, 18.3], [2.79, 1.98, 19.5], [2.79, 5.93, 19.5], [0.0, 0.0, 19.5], [0.0, 6.21, 19.5], [0.0, 1.7, 19.5], [1.2, 0.0, 20.7], [4.39, 0.0, 20.7], [1.61, 3.94, 21.14], [4.0, 3.93, 21.17], [0.02, 5.87, 22.29], [0.0, 1.99, 22.32], [2.8, 3.95, 22.36], [2.79, 2.26, 22.38], [2.8, 5.64, 22.33], [3.98, 3.96, 23.57], [1.58, 3.97, 23.55], [4.84, 7.84, 23.67], [1.47, 7.84, 24.62], [2.68, 2.12, 25.25], [2.75, 5.73, 25.4], [5.49, 7.89, 25.22], [5.52, 6.22, 25.33], [-0.03, 1.67, 25.15], [0.56, 0.08, 26.92], [3.97, 0.04, 25.87], [3.89, 2.47, 50.49], [5.1, 0.39, 49.63], [4.99, 4.4, 49.63], [3.67, 6.27, 50.26], [1.19, 4.44, 48.01], [2.76, 2.41, 48.08], [2.68, 6.33, 48.01], [1.24, 0.35, 47.76], [3.99, 6.4, 45.91], [5.51, 4.34, 45.75], [5.43, 0.41, 45.75], [3.96, 2.31, 45.72], [1.21, 0.47, 43.73], [2.73, 6.32, 43.63], [2.68, 2.37, 43.63], [1.22, 4.27, 43.53], [4.01, 2.43, 41.58], [5.52, 0.38, 41.48], [5.47, 4.33, 41.48], [4.01, 6.23, 41.37], [1.21, 4.4, 39.42], [2.73, 2.34, 39.32], [2.68, 6.29, 39.32], [1.22, 0.29, 39.22], [4.01, 6.36, 37.27], [5.52, 4.3, 37.16], [5.47, 0.35, 37.17], [4.01, 2.25, 37.06], [1.21, 0.41, 35.11], [2.73, 6.27, 35.01], [2.68, 2.31, 35.01], [1.22, 4.21, 34.91], [3.96, 2.37, 32.91], [5.55, 0.37, 32.83], [5.44, 4.27, 32.9], [4.02, 6.22, 32.76], [1.29, 4.34, 30.93], [2.78, 2.26, 30.56], [2.69, 6.29, 30.7], [1.17, 0.25, 30.52], [3.68, 6.32, 28.48], [5.17, 4.34, 29.04], [5.24, 0.25, 28.57], [3.96, 2.27, 28.22]], "largest_force_eV_per_A": 0.056}, "run_times": ["structure search with the learned potential PET-MAD and D3 (107 atoms): 298 s on 16 vCPUs (AMD EPYC).", "r²SCAN+rVV10 potentials and edges of a bulk crystal in our DFT code, 2 runs (4 to 9 atoms): 4 to 5 s each on 16 vCPUs (AMD EPYC).", "HSE06 band edges of a bulk crystal in our DFT code, 2 runs (4 to 9 atoms): 7 to 10 s each on 16 vCPUs (AMD EPYC).", "r²SCAN+rVV10 relaxation of a slab in our DFT code, 3 runs (44 to 107 atoms): 39 to 315 s each on 16 vCPUs (AMD EPYC).", "r²SCAN+rVV10 single point of a slab in our DFT code, 3 runs (44 to 107 atoms): 63 to 156 s each on 16 vCPUs (Intel Xeon)."]}